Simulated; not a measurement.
{"property": "cleavage with guests", "host": "Rh", "host_structure": "fcc", "plane": "(1 1 1)", "guest": "Si on Rh sites", "coverage": "4.0 per nm², which is 1 in 4 of the plane's own cells", "series": ["The cleavage of fcc Rh on (1 1 1), with guests on Rh sites, 1 in 4 cells", "The cleavage of fcc Rh on (1 1 1), with Si on Rh sites"], "definition": "The guests lie in an ordered sheet at the cut. The work of separation is the energy to part the crystal at a cut, per unit area, and so is the sum of the two new faces' energies. The rigid one moves the two sides apart with no atom relaxed, and the traction is its slope with the opening. The relaxed work's change for each guest is the guest's energy on the new face less that in the crystal, which is the segregation energy in Rice and Wang's theory of embrittlement. A negative one weakens the crystal. The number of guests is fixed, as in a fast fracture, and every cell is neutral. The relaxed work takes them from their lowest form in the crystal to their lowest on a face, and the rigid one parts the crystal as it has relaxed around them. The rigid values are those of one cut. The cut one layer further along, or one that leaves the guests on the other half, can be weaker. Other defects of the same atoms in the crystal, such as an interstitial guest beside a vacancy, weren't searched, and may be lower. The z axis is the plane's normal, so a slab's upper face is (1 1 1).", "method": "r²SCAN in VASP 6.6.1 (a patched build), on 28 sites that are 15.4 Å thick, in a cell of 5.37 × 5.37 Å at 60°, with about 12.5 Å of vacuum once they're apart. The learned potential PET-MAD ranked the plane's cuts, of which r²SCAN's lowest was taken, and searched the clean faces for a reconstruction in this cell. It then relaxed the guest from the faces' outermost Rh sites, and from each sort of Rh site in the crystal, in 22 relaxations. r²SCAN relaxed the lowest forms, and every value and structure here is DFT's. In the crystal the plane's lattice and the cell's lean were held, and its height relaxed on the coarser mesh, so the traction at no opening isn't quite zero. The guest was given no moment of its own in its relaxations. In the guest's relaxations, the host's own atoms were given moments only on a face whose clean form has some. Proposed forms in which a layer peels off, or a whole dense plane of a clean face slides onto other sites, were left out, since in a metastable crystal they begin another phase. The slab's middle, with 4 of its atoms, was held as in the crystal. The rest was relaxed on 25 k-points, and the energy is on 75 k-points, with Methfessel–Paxton smearing of 0.16 eV and, where its faces differ, a dipole correction. A relaxation had that only if the slab has a gap and its two vacuum levels differ by over 1 eV. The closed cell has the same points in the plane, and its cut was opened by lengthening its third vector, with fewer points along that as it opens, which can move the curve's tail by up to 3% of the work. All values are from plane waves to 600 eV and the PAW datasets Rh_sv_GW and Si. Stresses were corrected for the basis's Pulay stress. Moments, parallel on each face, were tried on any d elements among the atoms that lose bonds. A magnetic state is given if it's over 4 meV lower, so where moments are just setting in, a traction can be too high by a few per cent of the peak. PBEsol, RPBE and r²SCAN+rVV10 repeated the key energies, and the traction at r²SCAN's peak, as single points on its structures, strained to their own lattices, but for r²SCAN+rVV10, which is on r²SCAN's. The other functionals had the starting moments of r²SCAN's magnetic states, and tried no others. Bader's charges are from critic2. Neighbours are listed out to 3.28 Å, or to 1.22 times the nearest one's distance if that is more, and gaps are those on the k-mesh. There is no spin–orbit coupling, zero-point motion or temperature.", "known_errors": "On the cases calculated so far, the main method missed its check against published measurements, most of them taken from abstracts or at second hand: against solutes' measured enthalpies of segregation to elements' surfaces, the sign was right in 63 of 69. The size was off by 85% (0.33 eV) at the median of 30, and typically 1.7 times the measured one, and the order was right in 87% of the pairs whose measurements differ by over 30%. In a few tests, a finer k-mesh, a thicker slab or single points in a second code, our DFT code, moved a guest's change in the relaxed work by about 0.01 eV, or under 1% of its cell's work. A harder search of 9 random cases moved none by over 0.01 eV. Those forms are included, but a face, or a guest on a site, may have a lower one too. The changes in the rigid work and the traction depend far more on the guest's form, and on how it lies to the cut: with N in AlN, two equally low forms give the first as 0.0 and −1.0 eV. ", "change_in_the_relaxed_work_eV_per_guest": {"r2SCAN": -0.46, "PBEsol": -0.47, "RPBE": -0.39, "r2SCAN+rVV10": -0.51}, "agreement_on_that_change": "The methods agree on the sign. They span 0.12 eV, or 26% of their mean size.", "change_in_the_relaxed_work_percent": {"r2SCAN": -6.5, "PBEsol": -6.2, "RPBE": -6.7, "r2SCAN+rVV10": -6.2}, "change_in_the_rigid_work_eV_per_guest": {"r2SCAN": -0.37, "PBEsol": -0.42, "RPBE": -0.29, "r2SCAN+rVV10": -0.43}, "change_in_the_peak_traction_percent": {"r2SCAN": -3.7, "PBEsol": -5.2, "RPBE": -3.6, "r2SCAN+rVV10": -4.1}, "agreement_on_the_traction's_change": "The methods agree on the sign. They span 1.6 percentage points, or 39% of their mean size.", "relaxed_work_of_separation_J_per_m2": {"with_guests": {"r2SCAN": 4.25, "PBEsol": 4.6, "RPBE": 3.41, "r2SCAN+rVV10": 4.99}, "clean": {"r2SCAN": 4.54, "PBEsol": 4.91, "RPBE": 3.65, "r2SCAN+rVV10": 5.32}}, "peak_traction_GPa": {"with_guests": {"r2SCAN": 33.2, "PBEsol": 35.9, "RPBE": 28.7, "r2SCAN+rVV10": 35.6}, "clean": {"r2SCAN": 34.5, "PBEsol": 37.8, "RPBE": 29.8, "r2SCAN+rVV10": 37.1}}, "cut": {"bonds_broken_in_the_cell": "12 Rh–Rh of 2.69 Å", "outermost_atoms": "4 Rh on both faces", "gap_between_its_atomic_planes_ang": 2.19}, "perfect_crystal_r2SCAN": {"space_group": "Fm-3m (225)", "conventional_cell_to_which_the_indices_refer": {"a_ang": 3.8}, "atoms": [{"element": "Rh", "neighbours_ang": "12 Rh at 2.687", "bader_charge_e": 0.0}]}, "guest_in_the_crystal_r2SCAN": {"distance_from_the_cut's_middle_ang": 1.08, "neighbours_ang": "6 Rh at 2.647, 6 Rh at 2.687", "bader_charge_e": 0.68, "expansion_along_the_normal_on_the_coarser_mesh_ang": -0.02, "that_on_the_finer_mesh_estimated_from_its_remaining_stress_ang": -0.04, "starts_on_the_coarser_mesh": [{"start": "one of the search's", "ended": "as the one given"}], "structure": {"cell_ang": [[5.374, 0.0, 0.0], [2.687, 4.654, 0.0], [-2.687, -1.551, 15.34]], "atoms_ang": ["Rh 1.344 0.776 1.099", "Rh 2.688 1.552 3.278", "Rh 4.031 2.327 5.477", "Rh 5.375 3.103 7.673", "Rh 6.718 3.879 9.860", "Rh 8.070 4.659 12.093", "Rh 2.695 3.098 1.056", "Rh 4.031 3.877 3.278", "Rh 5.375 4.654 5.475", "Rh 6.718 5.429 7.673", "Rh 8.063 6.205 9.871", "Rh 9.405 6.972 12.093", "Rh 10.749 7.757 14.245", "Rh 4.031 0.785 1.056", "Rh 5.373 1.552 3.278", "Rh 6.718 2.328 5.475", "Rh 8.061 3.103 7.673", "Rh 9.405 3.880 9.871", "Rh 10.740 4.659 12.093", "Rh 12.092 5.430 14.245", "Rh 5.366 3.098 1.056", "Rh 6.718 3.879 3.289", "Rh 8.061 4.654 5.475", "Rh 9.405 5.430 7.672", "Rh 10.747 6.205 9.871", "Rh 12.092 6.981 12.050", "Rh 13.436 7.757 14.245", "Si 9.405 5.430 14.245"]}}, "guest_on_a_face_r2SCAN": {"face": "upper", "height_over_the_host's_outermost_atom_ang": -0.11, "neighbours_ang": "3 Rh at 2.533, 3 Rh at 2.564, 3 Rh at 2.845", "bader_charge_e": 0.6, "work_function_eV": {"upper_face": 5.0, "lower_face": 5.14}, "starts_on_the_coarser_mesh": [{"start": "one of the search's", "ended": "as the one given"}], "structure": {"cell_ang": [[5.374, 0.0, 0.0], [2.687, 4.654, 0.0], [0.0, 0.0, 25.7]], "atoms_ang": ["Rh 1.344 0.776 6.294", "Rh 2.690 1.552 8.441", "Rh 4.031 2.327 10.632", "Rh 5.374 3.103 12.832", "Rh 6.718 3.878 14.992", "Rh 8.077 4.647 17.236", "Rh 2.684 3.105 6.299", "Rh 4.031 3.876 8.441", "Rh 5.374 4.655 10.620", "Rh 6.718 5.430 12.832", "Rh 8.063 6.207 15.046", "Rh 9.392 6.972 17.236", "Rh 10.677 7.618 19.390", "Rh 4.031 0.772 6.299", "Rh 5.372 1.553 8.441", "Rh 6.718 2.326 10.620", "Rh 8.062 3.103 12.832", "Rh 9.404 3.879 15.046", "Rh 10.747 4.670 17.236", "Rh 12.249 5.437 19.390", "Rh 5.378 3.104 6.299", "Rh 6.718 3.878 8.442", "Rh 8.062 4.654 10.620", "Rh 9.405 5.430 12.832", "Rh 10.749 6.204 15.046", "Rh 12.092 6.981 17.222", "Rh 13.352 7.889 19.390", "Si 9.405 5.430 19.285"]}}, "clean_slab_r2SCAN": {"work_function_eV": 5.12, "largest_move_from_the_crystal's_sites_ang": 0.05}, "rigid_opening_with_guests_r2SCAN": {"columns": ["opening_ang", "energy_J_per_m2", "traction_GPa"], "rows": ["0 | 0.0 | 0.45", "0.25 | 0.43 | 28.5", "0.45 | 1.063 | 33.2", "0.65 | 1.713 | 31.0", "0.9 | 2.416 | 25.2", "1.4 | 3.38 | 14.0", "2.2 | 4.059 | 4.54", "apart | 4.359 | –"]}, "rigid_opening_clean_r2SCAN": {"columns": ["opening_ang", "energy_J_per_m2", "traction_GPa"], "rows": ["0 | 0.0 | 0.17", "0.25 | 0.437 | 29.2", "0.45 | 1.093 | 34.5", "0.65 | 1.77 | 32.6", "0.9 | 2.513 | 26.8", "1.4 | 3.545 | 15.1", "2.2 | 4.276 | 4.88", "apart | 4.594 | –"]}, "run_times": ["r²SCAN relaxation of the crystal, in VASP (1 atoms): 168 s on 16 vCPUs (AMD EPYC).", "a search of cuts and their faces on the learned potential PET-MAD (7 atoms): 60 s on 16 vCPUs (Intel Xeon).", "r²SCAN relaxation of a slab, in VASP (7 atoms): 399 s on 16 vCPUs (AMD EPYC).", "r²SCAN trial of moments, in VASP (7 atoms): 632 s on 16 vCPUs (AMD EPYC).", "r²SCAN relaxation of a slab, from a shake, in VASP (7 atoms): 745 s on 16 vCPUs (AMD EPYC).", "a search of faces in a wider cell on the learned potential PET-MAD (28 atoms): 215 s on 16 vCPUs (AMD EPYC).", "r²SCAN relaxation of a slab, in VASP, 2 runs (28 atoms): 482 to 1,463 s each on 32 vCPUs (AMD EPYC).", "r²SCAN trial of moments, in VASP (28 atoms): 1,344 s on 32 vCPUs (AMD EPYC).", "r²SCAN relaxation of a slab, from a shake, in VASP (28 atoms): 6,677 s on 32 vCPUs (AMD EPYC).", "a search of a guest's sites on the learned potential PET-MAD (28 atoms): 58 s on 16 vCPUs (AMD EPYC).", "r²SCAN single point of the closed cell, in VASP, 3 runs (28 atoms): 384 to 1,220 s each on 32 vCPUs (AMD EPYC, Intel Xeon).", "r²SCAN single point of a slab, in VASP, 4 runs (28 atoms): 1,616 to 3,260 s each on 32 vCPUs (AMD EPYC, Intel Xeon).", "r²SCAN single point of a partly opened cut, in VASP, 12 runs (28 atoms): 842 to 1,710 s each on 32 vCPUs (AMD EPYC, Intel Xeon).", "PBEsol relaxation of the crystal, in VASP (1 atoms): 27 s on 16 vCPUs (AMD EPYC).", "PBEsol single point of the closed cell, in VASP, 2 runs (28 atoms): 501 to 592 s each on 32 vCPUs (AMD EPYC).", "PBEsol single point of a slab, in VASP, 4 runs (28 atoms): 475 to 1,794 s each on 32 vCPUs (AMD EPYC).", "PBEsol single point of a partly opened cut, in VASP, 2 runs (28 atoms): 564 to 854 s each on 32 vCPUs (AMD EPYC).", "RPBE relaxation of the crystal, in VASP (1 atoms): 35 s on 16 vCPUs (AMD EPYC).", "RPBE single point of the closed cell, in VASP, 2 runs (28 atoms): 401 to 653 s each on 32 vCPUs (AMD EPYC).", "RPBE single point of a slab, in VASP, 4 runs (28 atoms): 646 to 1,832 s each on 32 vCPUs (AMD EPYC, Intel Xeon).", "RPBE single point of a partly opened cut, in VASP, 2 runs (28 atoms): 756 to 758 s each on 32 vCPUs (AMD EPYC).", "r²SCAN+rVV10 single point of the closed cell, in VASP, 2 runs (28 atoms): 573 to 592 s each on 32 vCPUs (AMD EPYC).", "r²SCAN+rVV10 single point of a slab, in VASP, 4 runs (28 atoms): 882 to 2,269 s each on 32 vCPUs (AMD EPYC, Intel Xeon).", "r²SCAN+rVV10 single point of a partly opened cut, in VASP, 2 runs (28 atoms): 1,178 to 1,409 s each on 32 vCPUs (AMD EPYC).", "r²SCAN relaxation of the crystal with its guest, in VASP (28 atoms): 1,197 s on 32 vCPUs (AMD EPYC)."]}